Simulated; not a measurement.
{"material": "Fd-3m LaNi₂(100) on Pca2₁ HfO₂(100)", "family": "metals on semiconductors and insulators", "design": {"substrate": "HfO2 Pca2_1", "film": "LaNi2", "fit": 1}, "method": "One abrupt interface between two stoichiometric slabs in vacuum, at 0 K, with the film strained to the substrate. Indices are on the axes of each space group's standard setting. Each crystal was relaxed beforehand in r²SCAN+rVV10 in VASP. The learned potential PET-MAD ranked its faces and endings, and with D3 chose the arrangement, and but for magnetic metals and some other magnets set the film's thinning and inner displacements and each slab's far face, which DFT holds as they are. r²SCAN+rVV10 in our DFT code (PAW, 480 eV, dipole correction) relaxed up to 6 Å on each side of the interface, and the same atoms of each slab alone, for up to three pairs of endings. The values are those of the pair with the highest work of separation less the cost of its two cuts, which is the potential's less what the bare slabs gain in DFT. Band edges are those of the unstrained bulk crystals in HSE06, plus any spin–orbit shift from r²SCAN in VASP, lined up by the atoms' potentials in each slab's middle, and followed to the interface along any field there.", "check_against_measurements": {"summary": "The barriers were compared with published measurements on 249 pairs, whatever face was measured and with a pair's two barriers related by its measured gap, and were 0.45 eV off for electrons and 0.53 for holes (root mean square), with the largest misses on wide gaps. Their differences between two substrates under one metal beat predicting none, though for electrons only narrowly without the gaps of over 5 eV, but those between two metals on one substrate didn't: they were 0.44 eV off against 0.38, though 70% of those measured at 0.2 eV or more had the right sign. The works were compared with those of 62 pairs, mostly from liquid drops on ceramics or glass and then raised by 28% (the median by which the solid metals' calculated surface energies exceed their liquids' measured surface tensions), and were 0.76 J/m² too high on average, most of all on nitrides, SiC and diamond, and their differences were worse than predicting none (1.04 against 0.54 J/m²). The dipole is unchecked. Where two metals' barriers were calculated to differ by 0.65 eV or more, the measured difference was typically a third of that, so a ranking of metals is the calculation's, and may not hold in real contacts. The 25 electron barriers that were calculated at 0.6 eV or less, with 1.5 eV or more for holes, were 0.5 eV too low on average. About a fifth of the library was added after this comparison: most of its magnets, ordered alloys and semimetals, every crystal of over 24 atoms, and those with Pr, Nd or a noble gas. Eleven electron barriers with those metals, seven of them Cr's, were then 0.77 eV off, or 0.43 without Cr on BN, which was 2.2 eV too low. Three more were stopped unfinished.", "properties": {"electron barrier": {"bar": "missed, with an error in a change of substrate of 0.63 eV, against a bar of 0.40 and 1.31 for predicting no change", "least_change_taken_as_resolved": "0.65 eV"}, "hole barrier": {"bar": "missed, with an error in a change of substrate of 0.80 eV, against a bar of 0.40 and 1.71 for predicting no change", "least_change_taken_as_resolved": "0.8 eV"}}, "failed": {"a barrier's change between two metals on one substrate": "an error of 0.44 eV, against a bar of 0.40 and 0.38 for predicting no change", "work of separation": "an error in a change of 1.04 J/m², against a bar of 0.45 and 0.54 for predicting no change"}}, "known_limit": "Against measurements of liquid metals on crystals with a gap, this method's works of separation did worse than predicting no change. They are those of ideal, clean faces, and can be many times the measured ones, above all on diamond, SiC and nitrides.", "warnings": ["Nothing tests how far the two crystals would react in time, or whether this interface could be grown. Other faces, endings or oxygen contents can give very different values."], "caution": "Some of these results are doubtful; see the notes after them.", "substrate": {"formula": "HfO2", "space_group": "Pca2_1", "lattice_lengths_A": [5.223, 5.015, 5.037], "face": "(100)", "cells_in_the_ending": 1, "outer_planes_before_relaxing": "O, O at 0.5 Å, Hf at 1.1 Å, Hf at 1.4 Å (the cut goes through a plane of O₂, and leaves it partly filled, with O)", "on_the_relaxed_bare_face": "each element's outermost atom lies at a depth of 0.0 Å for O and 0.9 Å for Hf", "hse06_gap_eV": 6.04, "r2scan_rvv10_gap_without_spin_orbit_coupling_eV": 4.95, "spin_orbit_coupling_included": true, "bare_ionisation_energy_eV": 8.8, "bare_electron_affinity_eV": 2.76}, "film": {"formula": "LaNi2", "space_group": "Fd-3m", "lattice_lengths_A": [7.277, 7.277, 7.277], "face": "(100)", "cells_in_the_ending": 1, "outer_planes_before_relaxing": "La, Ni at 0.9 Å, Ni₂ at 2.7 Å (the cut goes through a plane of Ni₂, and leaves it partly filled, with Ni)", "on_the_relaxed_bare_face": "each element's outermost atom lies at a depth of 0.0 Å for La and 0.6 Å for Ni", "note": "The lattice lengths are the unstrained crystal's, and the bare levels the strained film's.", "bare_work_function_eV": 2.8}, "fit": "1 cell of LaNi₂(100) on 1 of HfO₂(100), with [01-1] along [010], in 25.3 Å² and 63 atoms; the film is strained by −2.1% and −2.5% in the plane and +3.3% along its normal", "values": {"electron_barrier_eV": 1.28, "hole_barrier_eV": 4.76, "work_of_separation_J_per_m2": 2.0, "shortest_distance_across_A": 2.01, "interface_dipole_eV": -1.24}, "standard_errors": {"work_of_separation_J_per_m2": 0.01, "electron_barrier_eV": 0.12, "hole_barrier_eV": 0.12, "interface_dipole_eV": 0.19, "shortest_distance_across_A": 0.04}, "definitions": {"electron_barrier_eV": "The substrate's conduction edge less the Fermi level.", "hole_barrier_eV": "The Fermi level less the substrate's valence edge.", "work_of_separation_J_per_m2": "The energy to part the interface into two relaxed slabs, with the film still strained.", "shortest_distance_across_A": "The shortest distance between an atom of the substrate and one of the film.", "interface_dipole_eV": "How far joining raises the film's levels against the substrate's, from where a common vacuum level puts them.", "standard_errors": "Rough allowances for tied endings, a field in a slab, charge in r²SCAN's bands or a semimetal's gap on the k-mesh. They aren't statistical, and leave out the method's own error."}, "search": ["the learned potential PET-MAD, with D3's dispersion, relaxed 32 placings of 3 pairs of endings, and has a work of separation of 2.19 J/m² for this one", "HfO₂ ends, before relaxing and in one cell of its face, in O, O at 0.5 Å, Hf at 1.1 Å, Hf at 1.4 Å (the cut goes through a plane of O₂, and leaves it partly filled, with O)", "LaNi₂ ends, before relaxing and in one cell of its face, in La, Ni at 0.9 Å, Ni₂ at 2.7 Å (the cut goes through a plane of Ni₂, and leaves it partly filled, with Ni)"], "other_endings": ["in the same DFT with LaNi₂ ending in Ni₂, La at 0.9 Å, Ni₂ at 1.8 Å, La at 2.7 Å, which ranks 0.00 J/m² behind: electron barrier 1.51 eV, hole barrier 4.53 eV, dipole −0.86 eV and work of separation 1.98 J/m², with a bare work function of 3.41 eV for LaNi₂ and Ni–O nearest across (its joined cell's furthest atom, of La, moved 0.52 Å)", "in the same DFT with LaNi₂ ending in La, Ni₂ at 0.9 Å, La at 1.8 Å, Ni₂ at 2.7 Å, which ranks 0.66 J/m² behind: electron barrier 0.95 eV, hole barrier 5.09 eV, dipole −1.38 eV and work of separation 1.28 J/m², with a bare work function of 2.33 eV for LaNi₂ and La–O nearest across (its joined cell's furthest atom, of La, moved 0.83 Å)", "another pair of endings ties with the first, in this ranking or in the potential's alone, so its values could have come first"], "bonding": "shortest distance across 2.01 Å (Ni–O, the film's atom first); contacts within 1.17 times their covalent radii and 0.7 Å of both atoms' shortest: Ni–O 4.0 per nm² at 2.01 Å, La–O 7.9 per nm² at 2.36–2.42 Å", "structure": {"cell_A": [[5.015, 0.0, 0.0], [0.0, 5.037, 0.0], [0.0, 0.0, 46.08]], "symbols": "O O Hf Hf O O O O Hf Hf O O O O Hf Hf O O O O Hf Hf O O O O Hf Hf O O O O Hf Hf O O O O Hf Hf O O La Ni Ni Ni La Ni Ni La Ni Ni La Ni Ni La Ni Ni La Ni Ni Ni La", "substrate_atoms": 42, "positions_from_the_learned_potential_A": [[0.01, 3.82, 6.82], [2.46, 1.13, 7.01], [1.2, 2.53, 7.75], [3.79, 4.99, 7.94], [2.72, 3.43, 8.62], [0.08, 1.29, 8.87], [0.11, 3.79, 9.41], [2.74, 0.84, 9.75], [3.82, 2.52, 10.34], [1.18, 5.01, 10.67], [2.18, 3.27, 11.24], [4.83, 1.26, 11.66], [4.82, 3.77, 11.97], [2.15, 0.69, 12.46], [1.17, 2.52, 12.97], [3.85, 0.0, 13.32], [2.87, 3.21, 13.83], [0.2, 1.26, 14.37], [0.2, 3.78, 14.53], [2.87, 0.69, 15.07], [3.85, 2.52, 15.59], [1.17, 0.0, 15.93], [2.15, 3.21, 16.45], [4.81, 1.26, 16.98], [4.81, 3.78, 17.14], [2.15, 0.69, 17.68], [1.17, 2.52, 18.2], [3.85, 0.0, 18.54], [2.87, 3.21, 19.06], [0.18, 1.26, 19.6], [0.19, 3.78, 19.82], [2.84, 0.73, 20.33], [3.83, 2.52, 20.8], [1.16, 0.01, 21.14], [2.19, 3.29, 21.75], [4.85, 1.27, 22.16], [4.84, 3.79, 22.49], [2.16, 0.8, 23.03], [1.17, 2.51, 23.47], [3.83, 5.03, 23.72], [2.68, 3.44, 24.42], [4.88, 1.44, 24.73], [0.95, 2.54, 39.26], [3.43, 2.89, 38.77], [2.13, 2.7, 36.82], [4.75, 2.7, 36.83], [3.45, 0.2, 36.87], [0.93, 4.01, 35.16], [0.93, 1.36, 35.17], [3.44, 2.7, 34.38], [4.67, 0.17, 33.38], [2.21, 0.17, 33.38], [0.93, 2.69, 32.47], [3.43, 1.42, 31.51], [3.43, 3.96, 31.51], [0.89, 0.17, 30.6], [2.23, 2.7, 29.68], [4.67, 2.68, 29.69], [3.37, 0.17, 28.57], [0.92, 3.85, 27.93], [0.97, 1.43, 28.0], [0.23, 0.06, 26.09], [3.69, 2.71, 26.42]], "relaxed_positions_A": [[0.01, 3.82, 6.82], [2.46, 1.13, 7.01], [1.2, 2.53, 7.75], [3.79, 4.99, 7.94], [2.72, 3.43, 8.62], [0.08, 1.29, 8.87], [0.11, 3.79, 9.41], [2.74, 0.84, 9.75], [3.82, 2.52, 10.34], [1.18, 5.01, 10.67], [2.18, 3.27, 11.24], [4.83, 1.26, 11.66], [4.82, 3.77, 11.97], [2.15, 0.69, 12.46], [1.17, 2.52, 12.97], [3.85, 0.0, 13.32], [2.87, 3.21, 13.83], [0.2, 1.26, 14.37], [0.2, 3.78, 14.53], [2.87, 0.69, 15.07], [3.85, 2.52, 15.59], [1.17, 0.0, 15.93], [2.15, 3.21, 16.45], [4.81, 1.26, 16.98], [4.81, 3.78, 17.14], [2.15, 0.69, 17.68], [1.17, 2.52, 18.2], [3.85, 0.0, 18.54], [2.87, 3.21, 19.06], [0.2, 1.26, 19.57], [0.2, 3.79, 19.79], [2.85, 0.71, 20.31], [3.85, 2.51, 20.82], [1.18, -0.0, 21.16], [2.18, 3.25, 21.71], [4.83, 1.24, 22.13], [4.84, 3.76, 22.45], [2.13, 0.74, 23.03], [1.15, 2.49, 23.48], [3.84, 4.97, 23.73], [2.71, 3.35, 24.37], [4.89, 1.4, 24.7], [0.97, 2.49, 39.29], [3.45, 2.84, 38.8], [2.15, 2.65, 36.85], [4.77, 2.66, 36.85], [3.47, 0.16, 36.89], [0.95, 3.97, 35.18], [0.95, 1.32, 35.19], [3.46, 2.65, 34.41], [4.69, 0.13, 33.41], [2.23, 0.13, 33.41], [0.95, 2.64, 32.49], [3.43, 1.37, 31.54], [3.44, 3.9, 31.54], [0.89, 0.13, 30.62], [2.25, 2.67, 29.7], [4.68, 2.64, 29.72], [3.35, 0.13, 28.59], [0.94, 3.8, 27.94], [0.97, 1.4, 27.98], [0.24, 0.0, 26.1], [3.71, 2.67, 26.39]], "largest_force_eV_per_A": 0.074}, "notes_on_the_results": {"warnings": ["HfO₂'s bare levels, and so the dipole, are those of its partly filled plane, and may be far from a real surface's. So may the line-up, where the crystals hardly bond.", "The joined cell has rearranged, moving an atom of La in LaNi₂ by 2.7 Å, and another search could end elsewhere.", "Alone, the slab of LaNi₂ has rearranged, moving an atom of Ni by 1.4 Å. Its bare levels are that slab's, and the work is measured against it."]}, "run_times": ["structure search with the learned potential PET-MAD and D3 (63 atoms): 143 s on 16 vCPUs (AMD EPYC).", "r²SCAN+rVV10 potentials and edges of a bulk crystal in our DFT code (12 atoms): 10 s on 16 vCPUs (Intel Xeon).", "HSE06 band edges of a bulk crystal in our DFT code (12 atoms): 11 s on 16 vCPUs (AMD EPYC).", "r²SCAN+rVV10 relaxation of a slab in our DFT code, 6 runs (21 to 63 atoms): 35 to 518 s each on 16 vCPUs (AMD EPYC, Intel Xeon).", "r²SCAN+rVV10 single point of a slab in our DFT code, 6 runs (21 to 63 atoms): 32 to 154 s each on 16 vCPUs (AMD EPYC, Intel Xeon).", "r²SCAN+rVV10 relaxation of a slab in our DFT code (21 atoms): 72 s on 16 vCPUs (AMD EPYC).", "r²SCAN+rVV10 single point of a slab in our DFT code (21 atoms): 52 s on 16 vCPUs (AMD EPYC)."]}